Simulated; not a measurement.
{"series": "Ag clusters on Ta(110)", "what_changes": "the number of atoms", "about": "These values are gathered from the members' own records, and the series may have further members that aren't given here. A pair of members is compared in the methods that have both. The methods disagree on it if two put it in opposite orders, each by more than any stated margin, and it's otherwise too close to tell if one is within that margin. Signs are counted likewise. A percentage is null where the mean size is within the margin. Agreement between methods doesn't show that they're right.", "quantities": [{"quantity": "binding of the last atom, against a lone adatom, in eV", "methods_and_checks": ["Slab DFT in our DFT code, on the lowest flat and heaped clusters that a search with learned potentials and DFT found. Each semilocal method relaxed those, and any hybrid's or VASP's values are single points. A positive binding is a gain. One that breaks or much stretches a bond of the slab counts as reacted, and is used only where no other was found, or where most clusters react. A cluster is heaped if an atom sits on top of others, or stands over 1.2 Å above one and clearly further from the slab, so an upright one counts. Any other is called flat, and can be tilted, puckered or even three-dimensional. Either may be a saddle. This method missed our own marks against measurements. In r²SCAN+rVV10, dimers' binding on metals had a median error of 47% (0.09 eV; always guessing the measured median gives 34%), too strong in 6 of 14, with the right sign in 10 of 11 changes over 0.1 eV. Lone atoms' binding, nearly all on metals, had a median error of 26% (0.53 eV; always guessing the measured median gives 15%), too strong in 21 of 26, with the right sign in 48 of 62 changes over 0.1 eV. Whether the flat cluster of six is the lower gave the observed wetting in 50 of 59 pairs, and wrongly said 'wets' in 9 and 'does not wet' in 0, while guessing that metals alone are wetted gets 50. No nitride, silica or passivated face was among these. The search can miss a form's lowest cluster, and the slab, its mesh or a sheet's cell can be too small. A search of twice the effort from another seed, on 25 random pairs whose surface mostly stays intact, ended over 0.1 eV lower for 8 of 129 structures and as much higher for 1 (by at most 1.2 eV, or 11% of that one's binding against free atoms). It found 6 forms that the first hadn't, and missed 3. With a denser mesh (and a metal one layer thicker) or a wider sheet, the binding per atom of 12 clusters of four against free atoms moved by at most 0.09 eV (2%). Heaped less flat moved by at most 0.11 eV (10% of its mean size), but for one case whose new search missed the lowest heap, by 2.0 eV."], "members": [{"member": "2 atoms", "r²SCAN+rVV10": 0.01, "RPBE": -0.06, "PBEsol": 0.03}, {"member": "3 atoms", "r²SCAN+rVV10": 0.04, "RPBE": -0.05, "PBEsol": 0.07}, {"member": "4 atoms", "r²SCAN+rVV10": 0.04, "RPBE": -0.04, "PBEsol": 0.08}, {"member": "5 atoms", "r²SCAN+rVV10": 0.04, "RPBE": -0.05, "PBEsol": 0.08}, {"member": "6 atoms", "r²SCAN+rVV10": -0.07, "RPBE": -0.27, "PBEsol": -0.01}], "agreement": {"margin": 0.05, "all methods": {"on_each_member's_sign": {"agree": 0, "disagree": 0, "too_close_to_tell": 5}, "on_each_pair's_order": {"agree": 3, "disagree": 0, "too_close_to_tell": 7}}, "RPBE against r²SCAN+rVV10": {"on_each_member's_sign": {"agree": 1, "disagree": 0, "too_close_to_tell": 4}, "on_each_pair's_order": {"agree": 4, "disagree": 0, "too_close_to_tell": 6}, "mean_difference": -0.106, "mean_absolute_difference_as_percent_of_the_mean_size": null, "mean_absolute_difference_in_changes_between_members_as_percent_of_their_mean_size": null}, "PBEsol against r²SCAN+rVV10": {"on_each_member's_sign": {"agree": 0, "disagree": 0, "too_close_to_tell": 5}, "on_each_pair's_order": {"agree": 3, "disagree": 0, "too_close_to_tell": 7}, "mean_difference": 0.038, "mean_absolute_difference_as_percent_of_the_mean_size": null, "mean_absolute_difference_in_changes_between_members_as_percent_of_their_mean_size": null}}}, {"quantity": "energy per atom over the bulk metal, in eV", "methods_and_checks": ["Slab DFT in our DFT code, on the lowest flat and heaped clusters that a search with learned potentials and DFT found. Each semilocal method relaxed those, and any hybrid's or VASP's values are single points. A positive binding is a gain. One that breaks or much stretches a bond of the slab counts as reacted, and is used only where no other was found, or where most clusters react. A cluster is heaped if an atom sits on top of others, or stands over 1.2 Å above one and clearly further from the slab, so an upright one counts. Any other is called flat, and can be tilted, puckered or even three-dimensional. Either may be a saddle. This method missed our own marks against measurements. In r²SCAN+rVV10, dimers' binding on metals had a median error of 47% (0.09 eV; always guessing the measured median gives 34%), too strong in 6 of 14, with the right sign in 10 of 11 changes over 0.1 eV. Lone atoms' binding, nearly all on metals, had a median error of 26% (0.53 eV; always guessing the measured median gives 15%), too strong in 21 of 26, with the right sign in 48 of 62 changes over 0.1 eV. Whether the flat cluster of six is the lower gave the observed wetting in 50 of 59 pairs, and wrongly said 'wets' in 9 and 'does not wet' in 0, while guessing that metals alone are wetted gets 50. No nitride, silica or passivated face was among these. The search can miss a form's lowest cluster, and the slab, its mesh or a sheet's cell can be too small. A search of twice the effort from another seed, on 25 random pairs whose surface mostly stays intact, ended over 0.1 eV lower for 8 of 129 structures and as much higher for 1 (by at most 1.2 eV, or 11% of that one's binding against free atoms). It found 6 forms that the first hadn't, and missed 3. With a denser mesh (and a metal one layer thicker) or a wider sheet, the binding per atom of 12 clusters of four against free atoms moved by at most 0.09 eV (2%). Heaped less flat moved by at most 0.11 eV (10% of its mean size), but for one case whose new search missed the lowest heap, by 2.0 eV."], "members": [{"member": "2 atoms", "r²SCAN+rVV10": -0.29, "RPBE": -0.54, "PBEsol": -0.28}, {"member": "3 atoms", "r²SCAN+rVV10": -0.3, "RPBE": -0.54, "PBEsol": -0.3}, {"member": "4 atoms", "r²SCAN+rVV10": -0.31, "RPBE": -0.54, "PBEsol": -0.31}, {"member": "5 atoms", "r²SCAN+rVV10": -0.31, "RPBE": -0.54, "PBEsol": -0.32}, {"member": "6 atoms", "r²SCAN+rVV10": -0.3, "RPBE": -0.5, "PBEsol": -0.3}], "agreement": {"margin": 0.04, "all methods": {"on_each_member's_sign": {"agree": 5, "disagree": 0}, "on_each_pair's_order": {"agree": 0, "disagree": 0, "too_close_to_tell": 10}}, "RPBE against r²SCAN+rVV10": {"on_each_member's_sign": {"agree": 5, "disagree": 0}, "on_each_pair's_order": {"agree": 0, "disagree": 0, "too_close_to_tell": 10}, "mean_difference": -0.23, "mean_absolute_difference_as_percent_of_the_mean_size": 76.2, "mean_absolute_difference_in_changes_between_members_as_percent_of_their_mean_size": null}, "PBEsol against r²SCAN+rVV10": {"on_each_member's_sign": {"agree": 5, "disagree": 0}, "on_each_pair's_order": {"agree": 0, "disagree": 0, "too_close_to_tell": 10}, "mean_difference": 0.0, "mean_absolute_difference_as_percent_of_the_mean_size": 1.3, "mean_absolute_difference_in_changes_between_members_as_percent_of_their_mean_size": null}}}, {"quantity": "heaped less flat, for the whole cluster (positive if flat is lower), in eV", "methods_and_checks": ["Slab DFT in our DFT code, on the lowest flat and heaped clusters that a search with learned potentials and DFT found. Each semilocal method relaxed those, and any hybrid's or VASP's values are single points. A positive binding is a gain. One that breaks or much stretches a bond of the slab counts as reacted, and is used only where no other was found, or where most clusters react. A cluster is heaped if an atom sits on top of others, or stands over 1.2 Å above one and clearly further from the slab, so an upright one counts. Any other is called flat, and can be tilted, puckered or even three-dimensional. Either may be a saddle. This method missed our own marks against measurements. In r²SCAN+rVV10, dimers' binding on metals had a median error of 47% (0.09 eV; always guessing the measured median gives 34%), too strong in 6 of 14, with the right sign in 10 of 11 changes over 0.1 eV. Lone atoms' binding, nearly all on metals, had a median error of 26% (0.53 eV; always guessing the measured median gives 15%), too strong in 21 of 26, with the right sign in 48 of 62 changes over 0.1 eV. Whether the flat cluster of six is the lower gave the observed wetting in 50 of 59 pairs, and wrongly said 'wets' in 9 and 'does not wet' in 0, while guessing that metals alone are wetted gets 50. No nitride, silica or passivated face was among these. The search can miss a form's lowest cluster, and the slab, its mesh or a sheet's cell can be too small. A search of twice the effort from another seed, on 25 random pairs whose surface mostly stays intact, ended over 0.1 eV lower for 8 of 129 structures and as much higher for 1 (by at most 1.2 eV, or 11% of that one's binding against free atoms). It found 6 forms that the first hadn't, and missed 3. With a denser mesh (and a metal one layer thicker) or a wider sheet, the binding per atom of 12 clusters of four against free atoms moved by at most 0.09 eV (2%). Heaped less flat moved by at most 0.11 eV (10% of its mean size), but for one case whose new search missed the lowest heap, by 2.0 eV."], "members": [{"member": "4 atoms", "r²SCAN+rVV10": 1.36, "RPBE": 1.12, "PBEsol": 1.26}, {"member": "5 atoms", "r²SCAN+rVV10": 1.2, "RPBE": 1.12, "PBEsol": 1.1}, {"member": "6 atoms", "r²SCAN+rVV10": 1.06, "RPBE": 0.91, "PBEsol": 1.0}], "agreement": {"margin": 0.05, "all methods": {"on_each_member's_sign": {"agree": 3, "disagree": 0}, "on_each_pair's_order": {"agree": 2, "disagree": 0, "too_close_to_tell": 1}}, "RPBE against r²SCAN+rVV10": {"on_each_member's_sign": {"agree": 3, "disagree": 0}, "on_each_pair's_order": {"agree": 2, "disagree": 0, "too_close_to_tell": 1}, "mean_difference": -0.157, "mean_absolute_difference_as_percent_of_the_mean_size": 13.0, "mean_absolute_difference_in_changes_between_members_as_percent_of_their_mean_size": 53.3}, "PBEsol against r²SCAN+rVV10": {"on_each_member's_sign": {"agree": 3, "disagree": 0}, "on_each_pair's_order": {"agree": 3, "disagree": 0}, "mean_difference": -0.0867, "mean_absolute_difference_as_percent_of_the_mean_size": 7.2, "mean_absolute_difference_in_changes_between_members_as_percent_of_their_mean_size": 13.3}}}]}